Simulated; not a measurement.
{"formula": "FrSr2Ta3O10", "space_group": "P4/mmm", "property": "lattice thermal conductivity", "of": {"temperature_K": 300}, "method": {"name": "harmonic phonons by finite displacements in r²SCAN", "program": "Our DFT code for the forces and phonopy 4.13 for the interpolation, with our own scripts for the force constants and sums", "known_error": "In our tests of r²SCAN, 11 of 136 crystals with a measured structure had an imaginary mode, and in 7 crystals whose lowest mode was at 20i to 73i cm⁻¹, VASP's lay within 9 cm⁻¹ of it."}, "notes": ["The vibrations are calculated without spin–orbit coupling, which can shift them with such heavy atoms.", "The remaining notes are on the crystal's structure and ground state.", "Nearly all the compounds of Fr from which the hull is built are copies of like elements' compounds, so a missing competing phase is likelier than usual.", "The gap in r²SCAN is typically 20 to 30% too narrow, by our tests."], "caution": "Some of these results are doubtful; see the notes after them.", "structure": {"cell": {"a": 3.94, "c": 15.601}, "sites": [["Fr", "1a", 0, 0, 0], ["Sr", "2g", 0, 0, 0.357], ["Ta", "1d", 0.5, 0.5, 0.5], ["Ta", "2h", 0.5, 0.5, 0.2214], ["O", "2e", 0, 0.5, 0.5], ["O", "2h", 0.5, 0.5, 0.1079], ["O", "2h", 0.5, 0.5, 0.3748], ["O", "4i", 0, 0.5, 0.2474]], "relaxed_in": "r²SCAN", "starting_structure": "a guess, made by putting other elements into another crystal's structure, with its cell estimated from like compounds, by learned potentials and a fit to DFT's volumes"}, "values": {"conductivity_W_per_m_K": null}, "ground_state": {"method": "r²SCAN", "program": "our DFT code", "energy_above_hull_meV_per_atom": 0, "magnetic_order": "none"}, "notes_on_the_results": {"notes": ["No conductivity was calculated, since the Boltzmann equation needs every phonon to be real.", "There are imaginary modes at 4 of the 6 wavevectors that were calculated. The lowest calculated mode is 166i cm⁻¹ at A. It has 100% of its kinetic energy on O, and moves the atoms mostly perpendicular to c. O moves furthest. So the crystal would distort at 0 K, unless zero-point motion prevents it. Heat can make such a structure stable, which harmonic phonons can't show."]}, "run_times": {"this_property": ["Our DFT code, r²SCAN single point (16 atoms, 128 k-points): 12 s on 4 vCPUs (AMD EPYC).", "Our DFT code, r²SCAN single point, 51 runs: from 13 s (16 atoms, 128 k-points) to 92 s (32 atoms, 64 k-points) on 16 vCPUs, summing to 32 min.", "Our DFT code, r²SCAN DFPT permittivity and Born charges with their ground state (16 atoms, 64 k-points, 128-point k-mesh for the field's response in a reduced basis): 2.0 min on 16 vCPUs (Intel Xeon).", "phonopy, phonon spectrum and thermal properties from given force constants (16 atoms): 3 s on 4 vCPUs (AMD EPYC).", "phonopy, phonon density of states from given force constants (16 atoms): 2 s on 4 vCPUs (AMD EPYC).", "Together these used 9.1 vCPU-hours."]}}